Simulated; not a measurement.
{"formula": "CaSc4", "space_group": "I4/mmm", "property": "a calculation that gave no result", "of": {"calculation": "magnetocrystalline anisotropy", "settings": {"functional": "r2SCAN", "self-consistent": false}}, "method": {"name": "magnetocrystalline anisotropy, for the crystal as relaxed in r²SCAN", "program": "dft"}, "notes": ["The remaining notes are on the crystal's structure and ground state.", "r²SCAN can give a metal moments that are too large, or that the real one lacks, and can choose the wrong order."], "caution": "The crystal's structure or ground state is in some doubt; see the notes after the results.", "structure": {"cell": {"a": 3.46, "c": 23.353}, "sites": [["Sc", "4e", 0, 0, 0.2058], ["Sc", "4e", 0, 0, 0.3813], ["Ca", "2a", 0, 0, 0]], "relaxed_in": "r²SCAN", "starting_structure": "a guess, made by putting other elements into a known structure and scaling its cell"}, "ground_state": {"method": "r²SCAN", "program": "dft", "energy_above_hull_meV_per_atom": 113, "magnetic_order": "antiferromagnetic"}, "notes_on_the_results": {"notes": ["The anisotropy is not settled, since the spins' response to spin–orbit coupling could not be solved.", "The remaining notes are on the crystal's structure and ground state.", "The crystal's relaxation moved far from the starting structure."]}, "run_times": {"this_calculation": ["r²SCAN single point with force-theorem magnetic anisotropy, stopped by an error (10 atoms, 162 k-points, spin-polarised): 54 s on 16 vCPUs (AMD EPYC)."]}}